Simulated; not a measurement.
{"series": "Paramagnetic pairs with an interstitial O in β-Ga₂O₃, at the charge -1", "what_changes": "its partner (a small v is a vacancy)", "about": "These values are gathered from the members' own records, and the series may have further members that aren't given here. A pair of members is compared in the methods that have both. The methods disagree on it if two put it in opposite orders, each by more than any stated margin, and it's otherwise too close to tell if one is within that margin. Signs are counted likewise. A percentage is null where the mean size is within the margin. Agreement between methods doesn't show that they're right.", "quantities": [{"quantity": "the principal hyperfine coupling of ⁶⁹Ga, for the shell and along the axis where it's largest in HSE06, in MHz", "methods_and_checks": ["These are calculated by DFT in VASP, in HSE06, a dielectric-dependent PBE0, r²SCAN and PBEsol, all at HSE06's static structure, with no spin–orbit coupling. Even in the hybrids, a small isotropic part can be off by tens of per cent or more for that reason, as each record's tests on radicals show. Each cell has one k-point. For the same spin density a coupling goes as 1/S. Against measured couplings, HSE06's median error in size was 7% for nuclei other than transition-metal guests' own, which passed our check, and 39% for those, which missed it: d³ and d⁵ ions were too small, and the d⁷ and d⁸ ions of Co, Ni and Cu too large."], "members": [{"member": "Al_Ga, S = 1/2", "note": "on site 2 of Ga's 2 kinds (6 O at a mean 2.00 Å in the crystal); never the lowest charge", "HSE06": -84.3, "DD-PBE0": -84.9, "r²SCAN": -80.0, "PBEsol": -68.2}, {"member": "In_Ga, S = 1/2", "note": "on site 2 of Ga's 2 kinds (6 O at a mean 2.00 Å in the crystal); never the lowest charge", "HSE06": -81.4, "DD-PBE0": -82.3, "r²SCAN": -75.6, "PBEsol": -61.2}, {"member": "O_i, S = 1/2", "note": "never the lowest charge", "HSE06": -34.9, "DD-PBE0": -34.5, "r²SCAN": -42.9, "PBEsol": -39.0}], "agreement": {"margin": 1.0, "all methods": {"on_each_member's_sign": {"agree": 3, "disagree": 0}, "on_each_pair's_order": {"agree": 3, "disagree": 0}}, "DD-PBE0 against HSE06": {"on_each_member's_sign": {"agree": 3, "disagree": 0}, "on_each_pair's_order": {"agree": 3, "disagree": 0}, "mean_difference": -0.367, "mean_absolute_difference_as_percent_of_the_mean_size": 0.9, "mean_absolute_difference_in_changes_between_members_as_percent_of_their_mean_size": 2.6}, "r²SCAN against HSE06": {"on_each_member's_sign": {"agree": 3, "disagree": 0}, "on_each_pair's_order": {"agree": 3, "disagree": 0}, "mean_difference": 0.7, "mean_absolute_difference_as_percent_of_the_mean_size": 9.0, "mean_absolute_difference_in_changes_between_members_as_percent_of_their_mean_size": 27.9}, "PBEsol against HSE06": {"on_each_member's_sign": {"agree": 3, "disagree": 0}, "on_each_pair's_order": {"agree": 3, "disagree": 0}, "mean_difference": 10.7, "mean_absolute_difference_as_percent_of_the_mean_size": 20.1, "mean_absolute_difference_in_changes_between_members_as_percent_of_their_mean_size": 49.2}}}, {"quantity": "the principal hyperfine coupling of ¹⁷O, for the shell and along the axis where it's largest in HSE06, in MHz", "methods_and_checks": ["These are calculated by DFT in VASP, in HSE06, a dielectric-dependent PBE0, r²SCAN and PBEsol, all at HSE06's static structure, with no spin–orbit coupling. Even in the hybrids, a small isotropic part can be off by tens of per cent or more for that reason, as each record's tests on radicals show. Each cell has one k-point. For the same spin density a coupling goes as 1/S. Against measured couplings, HSE06's median error in size was 7% for nuclei other than transition-metal guests' own, which passed our check, and 39% for those, which missed it: d³ and d⁵ ions were too small, and the d⁷ and d⁸ ions of Co, Ni and Cu too large."], "members": [{"member": "Al_Ga, S = 1/2", "note": "on site 2 of Ga's 2 kinds (6 O at a mean 2.00 Å in the crystal); never the lowest charge", "HSE06": -276.0, "DD-PBE0": -278.0, "r²SCAN": -309.0, "PBEsol": -223.0}, {"member": "In_Ga, S = 1/2", "note": "on site 2 of Ga's 2 kinds (6 O at a mean 2.00 Å in the crystal); never the lowest charge", "HSE06": -262.0, "DD-PBE0": -264.0, "r²SCAN": -292.0, "PBEsol": -209.0}, {"member": "O_i, S = 1/2", "note": "never the lowest charge", "HSE06": -207.0, "DD-PBE0": -209.0, "r²SCAN": -219.0, "PBEsol": -165.0}], "agreement": {"margin": 1.0, "all methods": {"on_each_member's_sign": {"agree": 3, "disagree": 0}, "on_each_pair's_order": {"agree": 3, "disagree": 0}}, "DD-PBE0 against HSE06": {"on_each_member's_sign": {"agree": 3, "disagree": 0}, "on_each_pair's_order": {"agree": 3, "disagree": 0}, "mean_difference": -2.0, "mean_absolute_difference_as_percent_of_the_mean_size": 0.8, "mean_absolute_difference_in_changes_between_members_as_percent_of_their_mean_size": 0.0}, "r²SCAN against HSE06": {"on_each_member's_sign": {"agree": 3, "disagree": 0}, "on_each_pair's_order": {"agree": 3, "disagree": 0}, "mean_difference": -25.0, "mean_absolute_difference_as_percent_of_the_mean_size": 10.1, "mean_absolute_difference_in_changes_between_members_as_percent_of_their_mean_size": 30.4}, "PBEsol against HSE06": {"on_each_member's_sign": {"agree": 3, "disagree": 0}, "on_each_pair's_order": {"agree": 3, "disagree": 0}, "mean_difference": 49.3, "mean_absolute_difference_as_percent_of_the_mean_size": 19.9, "mean_absolute_difference_in_changes_between_members_as_percent_of_their_mean_size": 15.9}}}]}